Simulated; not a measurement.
{"subject": "The ideal tensile strength of the Σ9 (114)[1-10] symmetric tilt boundary of W (bcc), with C as an interstitial", "series": ["Tensile strength of the Σ9 (114)[1-10] symmetric tilt boundary of W (bcc) with guests, at 4.7 atoms per nm²", "Tensile strength of grain boundaries of W (bcc) with C"], "method": "Plane-wave PAW DFT in VASP 6.6.1 (our patched build, which its runs name), at 0 K, without vibrations or spin–orbit coupling. A periodic bicrystal is stretched along its boundaries' normal, with its width held at the bulk's and no shear strain, and its atoms are relaxed at each step. The strength is the highest normal stress on that path. r²SCAN, PBEsol and RPBE each have a path of their own, on their own lattice and with their own random shaking. The cell is too small for a crack or a dislocation to start locally, so this is an ideal strength, far above a real one. The cell has 34 sites, is 4.5 Å across at its narrowest, and has two equivalent boundaries about 13 Å apart. Their starting form was proposed by a search on potentials, relaxed by DFT in our DFT code, and scaled to VASP's lattice. Strains count from that clean cell's height. Each boundary has one C atom for every 0.21 nm², started at the site that was lowest for it in a wider cell, though another may be lower at this coverage. Whether so much would gather there isn't tested. A large guest's path starts compressed, and that of a small one on a site may start stretched. The clean boundary is pulled in the same cell, which may be wider than its smallest repeat, and so weaker. The steps are of 3% strain, until the stress has fallen by a fifth, or for three steps after its highest. Two more, of 1.5% and 0.75%, then start from the highest point so far. Each step's start is shaken by 0.02 Å, and relaxed without symmetry, by an optimiser of ours, to 0.008 eV/Å, or until its stress is 30% under the highest. So a stress that is marked as not fully relaxed shows only where we stopped, and might have fallen to nothing. No test for saddles follows, and the highest point usually lies slightly past an instability. The datasets are C and W_sv, the cutoff is 520 eV, and the Gaussian smearing is 0.15 eV. The bicrystal's mesh is 7×6×1. Stresses are corrected for the basis's own (Pulay) stress, which was found from the bulk's energies, and is +0.1 GPa in r²SCAN. The k-points that are listed for the lattice's runs are counted before the crystal's symmetry reduced them. The paths have no spin. r²SCAN's highest point is also solved from a start with parallel moments on its transition metals, though a rough first run in PBEsol can remove weak ones.", "known_errors": "In our tests, other shaking and a finer k-mesh changed 15 strengths of six boundaries by a median 2%, but one by over 10% (Cu with Bi), and moved Cu's stresses before the peak by up to 9% of its strength, and Al's by about 5%. Merely rerunning an Ir boundary that rearranges changed its strength by up to 12%. Doubling the cell's narrow side lowered the strength of Mo's Σ5 (310) by 11%, and made the Σ3 (111) of Mo and W give way sooner too, but didn't change that of NiAl's Σ5 (310). A second code, our DFT code, with the unstretched cell's height and shear relaxed, gave seven r²SCAN strengths from 5% lower to 0.5% higher. ", "lab_check": "This sort passed its lab check, of the sign of a guest's effect in metals, but with no margin. By the median of two or three boundaries, r²SCAN had the right sign for 36 of 37 pairs of guest and metal that mechanical tests find embrittled, and for 4 of 6 that they find strengthened. Three of those six changes are within 2% of zero, and it wrongly has Th weaken Ir by about 30%. Two more pairs had too few values. Most of the measurements are loose, and the strengths' sizes are unchecked.", "the_clean_boundary": {"strain_percent_and_stress_GPa": {"r²SCAN": [[0.0, -0.1], [3.0, 11.6], [6.0, 21.3], [9.0, 28.8], [12.0, 33.5], [13.5, 34.2], [14.25, 20.9, "not fully relaxed"], [15.0, 22.0, "not fully relaxed"]], "PBEsol": [[0.0, 0.2], [3.0, 12.0], [6.0, 21.7], [9.0, 29.2], [12.0, 34.3], [13.5, 35.6], [14.25, 35.9], [15.0, 23.1, "not fully relaxed"]], "RPBE": [[0.0, -0.3], [3.0, 10.6], [6.0, 19.4], [9.0, 26.2], [12.0, 30.4], [13.5, 31.1], [14.25, 21.6, "not fully relaxed"], [15.0, 20.6, "not fully relaxed"]]}, "strength_GPa": {"r²SCAN": 34.2, "PBEsol": 35.9, "RPBE": 31.1}, "r²SCAN_at_the_highest_stress": {"mean_sideways_stress_GPa": 18.6, "shear_stress_on_the_plane_GPa": 0.0}, "r²SCAN_structures": {"most_stretched_bond": {"atoms": "W–W", "length_A": {"at_0_percent": 3.18, "at_the_highest_stress": 4.12}, "its_nearer_atom_from_a_boundary_A": 0.4}, "roomiest_hole": {"at_0_percent": {"radius_to_the_nearest_nucleus_A": 2.2, "that_atom's_first_distance_from_a_boundary_A": 2}, "at_the_highest_stress": {"radius_to_the_nearest_nucleus_A": 2.5, "that_atom's_first_distance_from_a_boundary_A": 3}, "at_15_percent_not_fully_relaxed": {"radius_to_the_nearest_nucleus_A": 2.7, "that_atom's_first_distance_from_a_boundary_A": 0}}, "largest_sideways_slip_between_neighbours_A": {"at_the_highest_stress": 0.4, "at_15_percent_not_fully_relaxed": 0.4}}}, "the_boundary_with_C": {"strain_percent_and_stress_GPa": {"r²SCAN": [[0.0, -3.4], [3.0, 10.6], [6.0, 21.8], [9.0, 30.7], [12.0, 37.0], [15.0, 41.3], [16.5, 42.9], [17.25, 26.0, "not fully relaxed"], [18.0, 26.4, "not fully relaxed"]], "PBEsol": [[0.0, -3.4], [3.0, 10.5], [6.0, 21.8], [9.0, 30.6], [12.0, 36.9], [15.0, 41.3], [16.5, 42.8], [17.25, 27.8, "not fully relaxed"], [18.0, 25.6, "not fully relaxed"]], "RPBE": [[0.0, -3.1], [3.0, 9.6], [6.0, 19.8], [9.0, 27.7], [12.0, 33.3], [15.0, 37.1], [15.75, 37.9], [16.5, 25.7, "not fully relaxed"], [18.0, 25.7, "not fully relaxed"]]}, "strength_GPa": {"r²SCAN": 42.9, "PBEsol": 42.8, "RPBE": 37.9}, "r²SCAN_at_the_highest_stress": {"mean_sideways_stress_GPa": 25.8, "shear_stress_on_the_plane_GPa": 0.0}, "r²SCAN_structures": {"most_stretched_bond": {"atoms": "C–W", "length_A": {"at_0_percent": 2.27, "at_the_highest_stress": 2.68}, "its_nearer_atom_from_a_boundary_A": 0.1}, "roomiest_hole": {"at_0_percent": {"radius_to_the_nearest_nucleus_A": 1.9, "that_atom's_first_distance_from_a_boundary_A": 0}, "at_the_highest_stress": {"radius_to_the_nearest_nucleus_A": 2.2, "that_atom's_first_distance_from_a_boundary_A": 0}, "at_18_percent_not_fully_relaxed": {"radius_to_the_nearest_nucleus_A": 3.0, "that_atom's_first_distance_from_a_boundary_A": 2}}, "largest_sideways_slip_between_neighbours_A": {"at_the_highest_stress": 0.1, "at_18_percent_not_fully_relaxed": 1.1}}}, "result": {"strength_GPa": {"r²SCAN": 42.9, "PBEsol": 42.8, "RPBE": 37.9}, "change_from_the_clean_boundary_percent": {"r²SCAN": 25.4, "PBEsol": 19.5, "RPBE": 21.6}, "agreement": "The methods span 12% of the highest strength. In r²SCAN, PBEsol and RPBE it's stronger than the clean boundary."}, "structure": {"about": "The bicrystal at its highest stress, relaxed in r²SCAN, in Cartesian Å. Its boundaries began near 0.5 and 0.0 of its height.", "cell": [[4.487, 0.0, 0.0], [-2.244, 4.759, 0.0], [0.0, 0.0, 30.433]], "atoms": ["W -1.12 2.53 0.10", "W 1.13 4.58 0.10", "W 1.13 1.68 1.63", "W -1.11 3.86 2.64", "W 3.37 1.22 3.42", "W 1.13 3.36 4.30", "W 1.13 0.72 5.16", "W -1.11 2.86 6.01", "W 3.37 0.24 6.86", "W 1.13 2.38 7.71", "W -1.12 4.52 8.55", "W 3.37 1.90 9.40", "W 1.13 4.04 10.25", "W 1.13 1.40 11.11", "W -1.12 3.54 11.99", "W 3.37 0.89 12.77", "W 1.12 3.08 13.78", "W 3.36 2.23 15.31", "W 1.12 0.18 15.31", "W 1.12 3.08 16.85", "W 3.36 0.90 17.86", "W -1.12 3.54 18.63", "W 1.12 1.40 19.52", "W 1.12 4.04 20.38", "W 3.36 1.90 21.23", "W -1.13 4.52 22.07", "W 1.12 2.38 22.92", "W 3.36 0.24 23.77", "W -1.12 2.86 24.62", "W 1.12 0.72 25.47", "W 1.12 3.37 26.32", "W 3.36 1.22 27.21", "W -1.12 3.87 27.99", "W 1.13 1.68 28.99", "C 3.37 0.08 15.32", "C -1.12 4.69 0.11"]}, "run_times": ["r²SCAN stresses of the perfect crystal, for its lattice, in VASP (1 atoms): 117 s on 16 vCPUs (AMD EPYC).", "PBEsol stresses of the perfect crystal, for its lattice, in VASP (1 atoms): 44 s on 16 vCPUs (AMD EPYC).", "RPBE stresses of the perfect crystal, for its lattice, in VASP (1 atoms): 63 s on 16 vCPUs (AMD EPYC).", "r²SCAN relaxation in VASP, 17 runs (34 to 36 atoms): 1,376 to 5,015 s each on 32 vCPUs (AMD EPYC, Intel Xeon).", "r²SCAN single point from other starting moments in VASP, 2 runs (34 to 36 atoms): 1,337 to 1,829 s each on 32 vCPUs (AMD EPYC, Intel Xeon).", "PBEsol relaxation in VASP, 17 runs (34 to 36 atoms): 569 to 3,439 s each on 32 vCPUs (AMD EPYC, Intel Xeon).", "RPBE relaxation in VASP, 17 runs (34 to 36 atoms): 557 to 2,380 s each on 32 vCPUs (AMD EPYC, Intel Xeon)."]}